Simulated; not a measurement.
{"property": "ideal tensile strength", "host": "GaP", "host_structure": "wurtzite", "load": "tension along [2 -1 -1 0]", "series": ["Ideal strengths of wurtzite GaP", "The ideal strength of wurtzite crystals in tension along [2 -1 -1 0]"], "definition": "The crystal is stretched along [2 -1 -1 0], which is z, with its atoms and the other five stresses relaxed. The x axis is along [0 0 0 1]. The ideal strength is the first peak of the true stress against the engineering strain, along a path that keeps the cell's periodicity and the symmetry that the load leaves. It is an upper bound for a crystal with no defects, and real ones usually fail far below it.", "method": "r²SCAN, PBEsol and RPBE each relaxed the crystal and followed its own path, in VASP 6.6.1 (a patched build), in a cell of 4 atoms with 1,536 k-points and Gaussian smearing of 0.1 eV. All values are from plane waves to 600 eV and the PAW datasets Ga_h and P_h. Stresses were corrected for the basis's Pulay stress. An optimiser of ours relaxed whatever the load's symmetry leaves free, until what was left should change the stress by about 1% or 0.02 GPa, though a point, even the peak, can be some 6% high where the crystal is about to give way. The highest point was then nudged, within that symmetry, and relaxed again more tightly. A fall of under 2% or 0.03 GPa isn't counted as a peak. The peak is the highest calculated point, so its strain can be off by half a step, and its stress can be about 2% low. HSE06 is a single point at r²SCAN's peak, on 81 k-points. Its stress is the slope of its energy along that path, with r²SCAN's change to the finer mesh added, so it only estimates its own peak. The runs had no spin, and at the highest stress a start from parallel moments found no lower state. r²SCAN's path was tested near its highest stress, and further back if it was unstable there. The test took the phonons by finite displacements (Phonopy), at the 8 wavevectors of a supercell of 32 atoms with 32 k-points, and long waves in every direction from the elastic constants under that stress. It misses instabilities at other wavevectors, and any that has healed by that strain. Wavevectors are in the conventional cell's reciprocal vectors. Gaps are those on the k-mesh. There is no spin–orbit coupling, zero-point motion or temperature.", "known_errors": "On the cases calculated so far, the main method missed its check against published measurements, most of them taken from abstracts or at second hand: the limit in tension should be at least the strength of the best whiskers, nanowires and sheets, and was 2.4 times that at the median of 31 axes. But it was over 10% below in 5, mostly fcc metals along [1 1 0], whose measurements are themselves doubtful. Over all, the order was right in 84% of the pairs whose measurements differ by over 30%. In a sample of cases, a finer k-mesh with less smearing moved most peaks by under 1%, but several metals' by up to 7%. Where a curve pauses, the mesh can also decide whether that pause counts as the first peak, and so change the value severalfold. Single points in a second code, our DFT code, on the same structures gave most peak stresses within 2%, and all over 1 GPa within 6%. Where PBEsol's peak was estimated in the same way as HSE06's, as a test, it missed that functional's own by 1% at the median, but by over 10% in a few cases.", "peak_stress_GPa": {"r2SCAN": 17.2, "PBEsol": 15.4, "RPBE": 14.0, "HSE06": 17.8}, "agreement": "The methods span 3.8 GPa, or 24% of their mean size.", "strain_at_the_peak_percent": {"r2SCAN": 27.5, "PBEsol": 25.0, "RPBE": 27.5}, "how_the_path_ends": {"r2SCAN, PBEsol and RPBE": "The stress passes through a smooth peak."}, "earlier_instability": "In r²SCAN no tested phonon or long wave is clearly unstable at a strain of 22.5%, where the stress is 98% of its highest.", "peak_stress_over_modulus_under_this_load_r2SCAN": 0.114, "unstrained_crystal": {"space_group": "P6_3mc (186)", "conventional_cell_to_which_the_indices_refer": {"r2SCAN": {"a_ang": 3.843, "c_ang": 6.337, "gamma": 120.0}, "PBEsol": {"a_ang": 3.835, "c_ang": 6.322, "gamma": 120.0}, "RPBE": {"a_ang": 3.917, "c_ang": 6.45, "gamma": 120.0}}, "modulus_under_this_load_from_the_elastic_constants_r2SCAN_GPa": 150, "the_same_from_a_parabola_through_the_path's_first_three_points_r2SCAN_GPa": 153, "structure_r2SCAN": {"cell_ang": [[0.0, 0.0, 3.843], [0.0, -3.328, -1.921], [6.337, 0.0, 0.0]], "atoms_ang": ["Ga 0.010 -2.219 0.000", "Ga 3.179 -1.109 1.921", "P 2.379 -2.219 0.000", "P 5.547 -1.109 1.921"]}}, "path_r2SCAN": {"columns": ["strain_percent", "stress_GPa", "energy_meV_per_atom", "volume_change_percent", "strain_along_x_percent", "strain_along_y_percent", "the_Ga–P_bond_that_stretches_most_ang", "gap_eV"], "rows": ["0.0 | 0.0 | 0.0 | 0.0 | 0.0 | 0.0 | 2.358 | 1.72", "1.0 | 1.48 | 0.9 | 0.6 | -0.1 | -0.3 | 2.367 | 1.62", "2.5 | 3.54 | 5.7 | 1.4 | -0.3 | -0.7 | 2.38 | 1.4", "5.0 | 6.67 | 21.7 | 2.8 | -0.6 | -1.5 | 2.404 | 1.06", "7.5 | 9.28 | 46.4 | 4.1 | -0.9 | -2.3 | 2.429 | 0.79", "10.0 | 11.5 | 78.2 | 5.4 | -1.2 | -3.0 | 2.457 | 0.58", "12.5 | 13.3 | 115.5 | 6.4 | -1.6 | -3.8 | 2.485 | 0.43", "15.0 | 14.6 | 157.0 | 7.5 | -2.1 | -4.6 | 2.515 | 0.28", "17.5 | 15.7 | 201.5 | 8.1 | -2.6 | -5.6 | 2.544 | 0.17", "20.0 | 16.4 | 247.8 | 8.8 | -3.1 | -6.4 | 2.574 | 0.0", "22.5 | 16.8 | 295.0 | 9.2 | -3.8 | -7.3 | 2.605 | 0.0", "25.0 | 17.1 | 342.4 | 9.6 | -4.3 | -8.4 | 2.637 | 0.0", "27.5 | 17.2 | 389.4 | 9.8 | -4.9 | -9.4 | 2.668 | 0.0", "30.0 | 17.1 | 435.5 | 9.6 | -5.6 | -10.6 | 2.699 | 0.0", "32.5 | 16.9 | 480.5 | 9.4 | -6.3 | -11.9 | 2.73 | 0.0", "35.0 | 16.4 | 523.3 | 9.0 | -6.9 | -13.2 | 2.763 | 0.0"]}, "tests_of_stability_r2SCAN": {"columns": ["strain_percent", "lowest_phonon", "stiffness_of_the_softest_long_wave_GPa"], "rows": ["22.5 | 1.68 THz at q = (0.5, 0, 0) | 8.2"]}, "path_PBEsol_strain_percent_and_stress_GPa": "0.0 0.02; 1.0 1.38; 2.5 3.31; 5.0 6.18; 7.5 8.67; 10.0 10.7; 12.5 12.3; 15.0 13.5; 17.5 14.4; 20.0 15.0; 22.5 15.3; 25.0 15.4; 27.5 15.2", "path_RPBE_strain_percent_and_stress_GPa": "0.0 0.0; 1.0 1.24; 2.5 2.99; 5.0 5.6; 7.5 7.79; 10.0 9.6; 12.5 11.0; 15.0 12.1; 17.5 12.9; 20.0 13.4; 22.5 13.8; 25.0 13.9; 27.5 14.0; 30.0 13.9; 32.5 13.6", "at_the_highest_stress_r2SCAN": {"space_group": "Cmc2_1 (36)", "stresses_xx_yy_zz_yz_xz_xy_GPa_tension_positive": [0.01, 0.0, 17.2, 0.0, 0.0, 0.0], "bonds_in_the_cell_with_their_lengths_unstrained_and_here_ang": ["4 Ga–P: 2.36 to 2.67", "2 Ga–P: 2.37 to 2.35", "2 Ga–P: 2.36 to 2.34"], "structure": {"cell_ang": [[0.0, 0.0, 4.9], [0.0, -3.014, -2.45], [6.024, 0.0, 0.0]], "atoms_ang": ["Ga -0.015 -2.141 0.000", "Ga 2.997 -0.873 2.450", "P 2.286 -1.653 0.000", "P 5.298 -1.361 2.450"]}}, "gaps_there_on_HSE06's_mesh_eV": {"HSE06": 0.38, "r2SCAN": 0.06}, "run_times": ["r²SCAN relaxation of the crystal, in VASP (4 atoms): 347 s on 16 vCPUs (AMD EPYC).", "r²SCAN relaxations along the path, in VASP, 2 runs (4 atoms): 1,303 to 1,419 s each on 16 vCPUs (AMD EPYC).", "r²SCAN single point at the peak, and a trial of moments, in VASP (4 atoms): 498 s on 16 vCPUs (AMD EPYC).", "HSE06 single point at the peak, in VASP (4 atoms): 230 s on 32 vCPUs (Intel Xeon).", "r²SCAN single point at the peak, in VASP (4 atoms): 38 s on 16 vCPUs (AMD EPYC).", "r²SCAN phonons and stiffness of the unstrained crystal, in VASP (32 atoms): 7,972 s on 32 vCPUs (Intel Xeon).", "r²SCAN phonons and stiffness of the strained crystal, in VASP (32 atoms): 9,460 s on 32 vCPUs (AMD EPYC).", "PBEsol relaxation of the crystal, in VASP (4 atoms): 39 s on 16 vCPUs (AMD EPYC).", "PBEsol relaxations along the path, in VASP (4 atoms): 761 s on 16 vCPUs (AMD EPYC).", "RPBE relaxation of the crystal, in VASP (4 atoms): 53 s on 16 vCPUs (AMD EPYC).", "RPBE relaxations along the path, in VASP (4 atoms): 645 s on 16 vCPUs (AMD EPYC)."]}